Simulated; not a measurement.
{"property": "nucleation of a metal on a surface: a small cluster, flat against heaped", "metal": "Bi", "atoms": 4, "substrate": "bare α-Al₂O₃(0001)", "series": ["Bi clusters on bare α-Al₂O₃(0001), by the number of atoms", "Clusters of 4 atoms on bare α-Al₂O₃(0001), by the metal", "Clusters of 4 Bi atoms, by the substrate"], "slab": "The slab was cut from the bulk crystal, with 4 Al–O₃–Al layers, of which the lowest is held. Its back is bare and relaxed. Its cell has 140 atoms.", "method": "Plane-wave PAW DFT, with a dipole correction, a 2×2 k-mesh and 0.03 eV of Gaussian smearing, from which the energies are extrapolated to none. r²SCAN+rVV10 (cutoff 570 eV) chose the structures. PBEsol (510 eV) and rev-vdW-DF2 (510 eV) relaxed those again wherever they give a value, with no wider search. All are on r²SCAN+rVV10's lattice. HSE06+D3(BJ) (510 eV) gives single points on r²SCAN+rVV10's structures. In the DFT code each final energy had a search for lower electronic states with collinear spins, which doesn't try every magnetic order. There is no spin–orbit, zero-point or thermal term, and no vibrations were calculated. The free atom is in each method's lowest state, which needn't be the real atom's.", "search": "The learned potentials PET-MAD-S v1.6.0 and PET-OMat-S v1.0.0 (with D3) and a third one relaxed 450 random, grown and altered starts, and any that split or came within 4.3 Å of its periodic image was dropped. r²SCAN+rVV10 at 450 eV on a 1×1 k-mesh shifted off Γ began to relax 17 of their low structures, and went on with 8, of which 4 had the full settings. A potential also chose some of the relaxations' steps, but every structure here ends on DFT's own forces (at most 0.06 eV/Å, or 0.08 in the other relaxed methods).", "definitions": "A cluster is heaped if an atom sits on top of others, or stands over 1.2 Å above one and clearly further from the slab, so an upright one counts. Any other is called flat, and can be tilted, puckered or even three-dimensional. Either may be a saddle. One under which a bond of the slab has parted counts apart, as reacted. Reactions, alloying and defects weren't searched for. But for their difference, the energies are of the lower of flat and heaped, and a positive binding is a gain.", "known_errors": "This method missed our own marks against measurements. In r²SCAN+rVV10, dimers' binding on metals had a median error of 47% (0.09 eV; always guessing the measured median gives 34%), too strong in 6 of 14, with the right sign in 10 of 11 changes over 0.1 eV. Lone atoms' binding, nearly all on metals, had a median error of 26% (0.53 eV; always guessing the measured median gives 15%), too strong in 21 of 26, with the right sign in 48 of 62 changes over 0.1 eV. Whether the flat cluster of six is the lower gave the observed wetting in 50 of 59 pairs, and wrongly said 'wets' in 9 and 'does not wet' in 0, while guessing that metals alone are wetted gets 50. No nitride, silica or passivated face was among these. A search of twice the effort from another seed, on 25 random pairs of this sort, ended over 0.1 eV lower for 8 of 129 structures and as much higher for 1 (by at most 1.2 eV, or 11% of that one's binding against free atoms). It found 6 forms that the first hadn't, and missed 3. With a denser mesh (and a metal one layer thicker) or a wider sheet, the binding per atom of 12 clusters of four against free atoms moved by at most 0.09 eV (2%). Heaped less flat moved by at most 0.11 eV (10% of its mean size), but for one case whose new search missed the lowest heap, by 2.0 eV.", "note": "Its flat form's atoms differ in height by 1.1 Å, so that form isn't a level layer.", "energies_eV": {"heaped less flat, for the whole cluster (positive if flat is lower)": {"r²SCAN+rVV10": -0.49, "PBEsol": -0.67, "rev-vdW-DF2": -0.49, "HSE06+D3(BJ)": -0.33}, "binding per atom, against lone adatoms": {"r²SCAN+rVV10": 1.39, "PBEsol": 1.63, "rev-vdW-DF2": 1.42, "HSE06+D3(BJ)": 1.47}, "binding of the last atom, against a lone adatom": {"r²SCAN+rVV10": 1.89, "PBEsol": 2.34, "rev-vdW-DF2": 2.0}, "binding per atom, against free atoms": {"r²SCAN+rVV10": 2.28, "PBEsol": 2.63, "rev-vdW-DF2": 2.53, "HSE06+D3(BJ)": 2.52}, "binding against two clusters, of 2 and 2 atoms": {"r²SCAN+rVV10": 1.84, "PBEsol": 2.11, "rev-vdW-DF2": 1.77, "HSE06+D3(BJ)": 1.8}}, "agreement_on_the_sign": {"heaped less flat, for the whole cluster (positive if flat is lower)": "all 4 methods agree", "binding per atom, against lone adatoms": "all 4 methods agree"}, "structures_in_r²SCAN+rVV10": {"surface_cell_ang": [[12.58, 0.0], [-6.29, 10.89]], "flat": {"shape": "planar", "raised_atoms": 0, "distances_between_neighbours_ang": [2.96, 2.96, 3.07, 3.09], "each_atom's_nearest_in_the_slab_ang": ["Al 2.81", "Al 2.82", "O 2.30", "O 2.46, O 2.72"], "heights_over_the_clean_slab's_highest_atom_but_H_ang": [3.14, 3.22, 2.12, 2.11], "largest_move_of_a_slab_atom_but_H_ang": 0.78, "bader_charge_e": 0.11, "atoms'_Hirshfeld_moments_muB": [0.0, 0.0, 0.0, 0.0], "moment_of_the_cell_muB": 0.0, "highest_filled_and_lowest_empty_level_on_the_mesh_from_the_vacuum_eV": [-4.69, -3.28], "binding_within_the_cluster_lifted_off_and_frozen_eV": 6.05, "binding_of_that_frozen_cluster_to_the_slab_eV": 2.56, "distance_to_its_periodic_image_ang": 8.5, "atoms_from_its_middle_ang": ["Bi 1.50 -1.39 0.49", "Bi 1.25 1.68 0.57", "Bi -1.27 -1.67 -0.53", "Bi -1.48 1.39 -0.54"], "nearest_slab_atoms_ang": ["O -1.08 -1.24 -2.77", "O -0.33 1.38 -2.71", "O -2.87 0.96 -2.84", "Al 1.90 -2.18 -2.17", "Al 1.07 2.41 -2.15", "O -1.95 3.39 -2.77", "O -1.97 -3.68 -2.78", "O 0.62 -3.23 -2.80", "Al -2.67 -0.68 -3.42"]}, "heaped": {"shape": "three-dimensional", "raised_atoms": 1, "distances_between_neighbours_ang": [2.98, 3.0, 3.01, 3.01, 3.02, 3.02], "each_atom's_nearest_in_the_slab_ang": ["O 2.97, O 3.09, O 3.10, Al 3.35", "Al 3.18, O 3.44, O 3.52, O 3.65", "O 3.19, Al 3.25", "Al 5.44"], "heights_over_the_clean_slab's_highest_atom_but_H_ang": [2.48, 2.99, 3.0, 5.23], "largest_move_of_a_slab_atom_but_H_ang": 0.28, "bader_charge_e": 0.18, "atoms'_Hirshfeld_moments_muB": [0.0, 0.0, 0.0, 0.0], "moment_of_the_cell_muB": 0.0, "highest_filled_and_lowest_empty_level_on_the_mesh_from_the_vacuum_eV": [-5.22, -2.52], "binding_within_the_cluster_lifted_off_and_frozen_eV": 7.81, "binding_of_that_frozen_cluster_to_the_slab_eV": 1.29, "distance_to_its_periodic_image_ang": 9.8, "atoms_from_its_middle_ang": ["Bi -1.03 1.20 -0.95", "Bi 1.78 0.21 -0.43", "Bi -0.50 -1.71 -0.43", "Bi -0.24 0.30 1.80"], "nearest_slab_atoms_ang": ["O 0.14 0.79 -3.64", "O -1.49 2.79 -3.56", "O -2.43 0.37 -3.59", "Al 1.42 1.81 -3.15", "O -0.60 -1.85 -3.61", "Al -2.15 -1.27 -3.19", "O 2.03 -1.16 -3.58"]}}, "states_in_HSE06+D3(BJ)": {"flat": {"moment_of_the_cell_muB": 0.0, "highest_filled_and_lowest_empty_level_on_the_mesh_from_the_vacuum_eV": [-4.9, -3.03]}, "heaped": {"moment_of_the_cell_muB": 0.0, "highest_filled_and_lowest_empty_level_on_the_mesh_from_the_vacuum_eV": [-5.43, -2.31]}, "clean slab": {"band_edges_from_the_vacuum_on_a_3x3_mesh_through_Gamma_eV": [-7.36, -1.19]}, "D3's_part_of_heaped_less_flat_which_can_jump_with_coordination_eV": 0.45}, "lone_adatom": {"binding_against_the_free_atom_eV": {"r²SCAN+rVV10": 0.89, "PBEsol": 1.0, "rev-vdW-DF2": 1.1, "HSE06+D3(BJ)": 1.04}, "in_r²SCAN+rVV10": {"each_atom's_nearest_in_the_slab_ang": ["O 2.29"], "heights_over_the_clean_slab's_highest_atom_but_H_ang": [2.11], "largest_move_of_a_slab_atom_but_H_ang": 0.41, "bader_charge_e": 0.03, "atoms'_Hirshfeld_moments_muB": [0.9], "moment_of_the_cell_muB": 1.0, "highest_filled_and_lowest_empty_level_on_the_mesh_from_the_vacuum_eV": [-4.85, -3.03]}}, "free_atom's_unpaired_electrons": {"r²SCAN+rVV10": 3.0, "PBEsol": 3.0, "rev-vdW-DF2": 3.0, "HSE06+D3(BJ)": 3.0}, "clean_slab_in_r²SCAN+rVV10": {"band_edges_from_the_vacuum_on_a_3x3_mesh_through_Gamma_eV": [-6.64, -1.28]}, "other_runs": "Those of the lone adatom, the clean slab and the other references are in this pair's record of two atoms, and each smaller cluster's in its own.", "run_times": ["relaxations with a learned potential, and not DFT, 5 runs (144 atoms): 2 to 25 s each on one shared H100.", "search for a cluster's structures on the learned potential PET-MAD-S v1.6.0 (144 atoms): 666 s on 8 vCPUs (Intel Xeon).", "search for a cluster's structures on the learned potential PET-OMat-S v1.0.0 (144 atoms): 611 s on 8 vCPUs (Intel Xeon).", "r²SCAN+rVV10 points of a first look at a cluster, in the DFT code, 8 runs (144 atoms): 85 to 284 s each on 8 vCPUs (AMD EPYC, AMD EPYC 9755, Intel Xeon).", "r²SCAN+rVV10 points of a first look at a cluster (first steps chosen on PET-OMat-S v1.0.0, corrected to them), in the DFT code, 5 runs (144 atoms): 140 to 355 s each on 8 vCPUs (AMD EPYC, AMD EPYC 9755, Intel Xeon).", "r²SCAN+rVV10 points of a first look at a cluster (first steps chosen on PET-MAD-S v1.6.0, corrected to them), in the DFT code, 4 runs (144 atoms): 116 to 277 s each on 8 vCPUs (AMD EPYC, Intel Xeon).", "r²SCAN+rVV10 points that relax a cluster (first steps chosen on PET-MAD-S v1.6.0, corrected to them), in the DFT code, 3 runs (144 atoms): 28 to 84 s each on 8 vCPUs (AMD EPYC, Intel Xeon).", "r²SCAN+rVV10 points that relax a cluster, in the DFT code, 2 runs (144 atoms): 34 to 102 s each on 8 vCPUs (AMD EPYC).", "r²SCAN+rVV10 points that relax a cluster (first steps chosen on PET-OMat-S v1.0.0, corrected to them), in the DFT code, 3 runs (144 atoms): 80 to 179 s each on 8 vCPUs (AMD EPYC).", "r²SCAN+rVV10 points that relax a cluster, with the search for lower states (first steps chosen on PET-MAD-S v1.6.0, corrected to them), in the DFT code (144 atoms): 378 s on 16 vCPUs (AMD EPYC).", "r²SCAN+rVV10 points that relax a cluster, with the search for lower states, in the DFT code (144 atoms): 510 s on 16 vCPUs (AMD EPYC).", "r²SCAN+rVV10 points that relax a cluster, with the search for lower states (first steps chosen on PET-OMat-S v1.0.0, corrected to them), in the DFT code, 2 runs (144 atoms): 153 to 297 s each on 16 vCPUs (AMD EPYC).", "PBEsol points that relax a cluster, with the search for lower states (first steps chosen on PET-MAD-S v1.6.0, corrected to them), in the DFT code (144 atoms): 210 s on 16 vCPUs (Intel Xeon).", "rev-vdW-DF2 points that relax a cluster, with the search for lower states (first steps chosen on PET-MAD-S v1.6.0, corrected to them), in the DFT code (144 atoms): 410 s on 16 vCPUs (Intel Xeon).", "HSE06+D3(BJ) single point of a cluster on its slab, with the search for lower states, in the DFT code, 2 runs (144 atoms): 1,801 to 4,217 s each on 32 vCPUs (Intel Xeon).", "r²SCAN+rVV10 single points of a cluster lifted off its slab, with the search for lower states, in the DFT code, 2 runs (4 atoms): 159 to 252 s each on 8 vCPUs (AMD EPYC, AMD EPYC 9755).", "PBEsol points that relax a cluster, with the search for lower states (first steps chosen on PET-OMat-S v1.0.0, corrected to them), in the DFT code (144 atoms): 267 s on 16 vCPUs (AMD EPYC 9755).", "rev-vdW-DF2 points that relax a cluster, with the search for lower states (first steps chosen on PET-OMat-S v1.0.0, corrected to them), in the DFT code (144 atoms): 124 s on 16 vCPUs (AMD EPYC)."]}